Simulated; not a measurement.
{"property": "local vibrational modes of a defect", "host": "α-Al₂O₃", "formula": "Al2O3", "defect": "C on a site of O paired with Zn on a site of Al", "symbol": "C_O–Zn_Al", "charge": "+2", "space_group_of_the_host": "R-3c", "series": ["Local modes of C on a site of O paired with another defect, in α-Al₂O₃", "Local modes of C_O–Zn_Al in α-Al₂O₃, by charge", "Local modes of C_O–Zn_Al(+2) across hosts"], "method": "Every value is calculated by DFT, and not measured, in the plane-wave PAW program VASP 6.6.1, and is in the meta-GGA r²SCAN unless it's under another method's name. The cell has 80 sites, on the lattice of r²SCAN in our DFT code, with one mean-value k-point, a cutoff of 500 eV and the PAW files Al, C_GW_new, O_GW_new and Zn_GW. Its charge has a uniform background, and its forces no correction for that. Each run began with a rough one in PBEsol, from neutral atoms, whose mismatch in charge can set off a BRMIX warning there. The form and spin that it starts from were the lowest at this charge in HSE06, in a search of many sites, shapes and spins in our DFT code, on an earlier build, in which this charge is stable for some Fermi levels. That leaves out states whose carrier spreads into the host's bands. Such a search misses a lower form in about 4% of cases. r²SCAN relaxed that start, and moved the light atom (C#1) by ±0.02 Å along three axes. The other force constants began as the perfect supercell's in r²SCAN, with guessed springs for new bonds. Those that a local mode needs were then calculated, by further moves along it, until at least 95% of it lay along calculated moves. That analysis is by our own code. To compare methods, the screened hybrid HSE06 and the GGAs PBEsol and RPBE were each set to relax the defect in that cell, and to move it there along the highest of those modes, up to three (only the highest of a degenerate set), allowing for a small change in their shape. All keep that one lattice. Each method's own would change its values. There is no dispersion term, spin–orbit coupling, temperature or zero-point expansion of the lattice.", "lab_check": "For modes of heavier atoms, r²SCAN passed a check against 45 measured lines in semiconductors, with none in an oxide. It found no mode for one. Its harmonic values of the rest were 2.0% off on average and 9% at worst, and its changes between defects in one host were 8% off, with the right sign in 269 of the 270 that were over 3%. HSE06 was about 2% off, and PBEsol and RPBE 3 to 4% too low. Over both H and heavier atoms, 45 isotope shifts were 4.6% off. Most of the measured lines were read in abstracts, reviews and tables, and no mode in a gap of the host's bands was among them.", "known_error": "In 95 defects in oxides, nitrides and other crystals with wide gaps, a cell of about twice this size changed local modes by 0.5% on average and 2.6% at most, but for one that relaxed otherwise. A 2×2×2 k-mesh changed those of about 120 defects by 0.2% on average and 3% at most. Harder PAW files at 950 eV changed 115 defects' modes by 0.5% on average and 7% at most. Moving every atom changed three defects' by at most 0.2%. A mode near a band's edge can count as local in one cell and not in another, and one can be missed if it's weakly localised, above all in a gap, or if it lies mostly on a displaced neighbour. Under 1,000 cm⁻¹ HSE06's values, which come from its forces, are now and then rough. ", "definitions": "A local mode here lies outside the perfect crystal's phonon bands (over 1% above their top, or in a gap and 2.5% clear of them), and has at least 30% of its kinetic energy on the light atoms and their neighbours. The defect's other atoms may have modes of their own, which are given apart, and only where they were calculated and lie over 2% above the bands. The point group is that of the atoms within about 3 Å of the defect, to 0.05 Å. Modes that it makes degenerate are given as one, at their mean, since the cell's shape and its k-points can split them, and can lower the point group too. Wavenumbers are harmonic unless they're called anharmonic, and are for each element's commonest isotope. Whether a mode shows in infrared absorption or Raman scattering isn't calculated. A light atom's force constants and own wavenumbers are with every other atom held, along its three principal axes, and aren't lines of a spectrum. Its quartiles are those of the wavenumbers among which its kinetic energy along that axis is shared once all atoms move. Inside the host's bands these are rough, since they rest mostly on the perfect crystal's force constants, and are no sharp lines. A small v is a vacancy.", "structure_in_r²SCAN": {"shape": "One C lies between the sites, with 2 O at 1.43 to 1.44 Å, 1 Zn at 2.09 Å and 1 Al at 2.16 Å. One Zn lies on a 6-fold site of Al, with 5 O at 1.85 to 2.27 Å and 1 C at 2.09 Å. A 4-fold site of O is empty, 1.28 Å from the C and 1.82 Å from the Zn. Those two atoms are 2.09 Å apart. Of the host's other atoms, these have drawn apart: O–Al from 1.97 to 2.66 Å.", "point_group": "C1", "atoms_Å": {"C#1": "0.000 0.000 0.000", "O#2": "-0.192 -1.057 -0.943", "O#3": "-0.105 1.179 -0.818", "Zn#4": "1.578 -1.290 0.452", "Al#5": "-1.066 0.063 1.874"}, "largest_force_left_eV/Å": 0.008}, "electrons_in_r²SCAN": {"net_spin_μB": 1, "moments_in_the_atoms'_spheres_μB": {"C#1": 0.42, "O#2": 0.06, "O#3": 0.06}, "least_gap_within_one_spin_at_the_k_point_eV": 3.29, "energies_of_other_net_spins_above_it_unrelaxed_eV": {"3 μB": 6.26}}, "top_of_the_host's_phonon_bands_in_r²SCAN": "877 cm⁻¹, from the force constants of a perfect cell of 190 sites. Those lack the long-range field of the longest longitudinal optical waves, which may lie higher, or in a gap. Without that field a gap among the optical bands can also close, and a mode in it then isn't listed.", "local_modes": [{"r²SCAN_wavenumber_cm⁻¹": 1024, "degeneracy": 1, "lies": "17% above the host's phonon bands", "shares_of_its_kinetic_energy": {"C#1": 0.65, "O#2": 0.17, "O#3": 0.14}, "moves_for_a_longest_of_1": {"C#1": "0.19 -0.05 0.98", "O#2": "-0.10 -0.17 -0.39", "O#3": "-0.09 0.21 -0.33", "Al#5": "0.04 -0.01 -0.06"}, "changes_of_bonds_with_those_moves": {"C#1–O#2": 1.03, "C#1–O#3": 0.97, "C#1–Zn#4": -0.39, "C#1–Al#5": -0.83}, "direction_of_C#1's_move": "11° from the c axis", "isotopes_in_r²SCAN": [{"change": "¹³C in place of ¹²C at C#1", "wavenumber_cm⁻¹": 998, "shift_cm⁻¹": -25.7}], "by_method_cm⁻¹": {"r²SCAN": 1024, "HSE06": 1086, "PBEsol": 1016, "RPBE": 1001}, "methods'_range_as_%_of_their_mean": 8.2}, {"r²SCAN_wavenumber_cm⁻¹": 934, "degeneracy": 1, "lies": "6% above the host's phonon bands", "motion": "C#1 moves to and fro between O#2 and O#3, lengthening one distance as it shortens the other: an asymmetric stretch.", "shares_of_its_kinetic_energy": {"C#1": 0.5, "O#2": 0.17, "O#3": 0.11}, "moves_for_a_longest_of_1": {"C#1": "0.05 1.00 0.01", "O#2": "-0.14 -0.43 -0.24", "O#3": "0.09 -0.32 0.23"}, "changes_of_bonds_with_those_moves": {"C#1–O#2": 1.25, "C#1–O#3": -1.2, "C#1–Zn#4": 0.6}, "direction_of_C#1's_move": "89° from the c axis", "isotopes_in_r²SCAN": [{"change": "¹³C in place of ¹²C at C#1", "wavenumber_cm⁻¹": 916, "shift_cm⁻¹": -17.6}], "by_method_cm⁻¹": {"r²SCAN": 934, "HSE06": 1000, "PBEsol": 946, "RPBE": 927}, "methods'_range_as_%_of_their_mean": 7.7}], "light_atoms_in_r²SCAN": [{"atom": "C#1", "neighbours_Å": {"O#2": 1.429, "O#3": 1.439, "Zn#4": 2.088, "Al#5": 2.157}, "principal_axes": [{"axis": "0.19 -0.11 0.98", "force_constant_eV/Å²": 33.6, "own_wavenumber_cm⁻¹": 873, "quartiles_cm⁻¹": [520, 1020, 1020]}, {"axis": "0.07 0.99 0.10", "force_constant_eV/Å²": 25.0, "own_wavenumber_cm⁻¹": 753, "quartiles_cm⁻¹": [370, 930, 930]}, {"axis": "0.98 -0.05 -0.20", "force_constant_eV/Å²": 14.0, "own_wavenumber_cm⁻¹": 563, "quartiles_cm⁻¹": [510, 570, 640]}]}], "bonds_by_method_Å": {"mean from C#1 to O#2 and O#3": {"r²SCAN": 1.434, "HSE06": 1.414, "PBEsol": 1.427, "RPBE": 1.438}}, "host_crystal": {"primitive_cell_Å": ["-4.7596 0.0000 0.0000", "2.3798 -4.1219 0.0000", "-2.3798 1.3740 4.3321"], "supercell_matrices": {"80 sites": [[-2, -2, 0], [-2, 0, 0], [0, 0, -2]]}}, "run_times": ["r²SCAN relaxation, force constants and local modes, in VASP, in the small cell (80 atoms): 2,548 s on 16 vCPUs (Intel Xeon).", "HSE06 relaxation and displacements, in VASP, in the small cell (80 atoms): 1,700 s on 32 vCPUs (AMD EPYC).", "PBEsol relaxation and displacements, in VASP, in the small cell (80 atoms): 610 s on 16 vCPUs (Intel Xeon).", "RPBE relaxation and displacements, in VASP, in the small cell (80 atoms): 575 s on 16 vCPUs (AMD EPYC).", "r²SCAN single point at another spin, in VASP, in the small cell (80 atoms): 144 s on 16 vCPUs (AMD EPYC)."]}